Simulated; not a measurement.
{"material": "C2/c Bi₂Ti₄O₁₁(100) on I-42d SiO₂(100)", "family": "junctions of semiconductors and insulators", "design": {"substrate": "SiO2 I-42d", "film": "Bi2Ti4O11", "fit": 1}, "method": "One abrupt interface between two stoichiometric slabs in vacuum, at 0 K, with the film strained to the substrate. Indices are on the axes of each space group's standard setting. Each crystal was relaxed beforehand in r²SCAN+rVV10 in VASP. The learned potential PET-MAD ranked its faces and endings, and with D3 chose the arrangement, and but for magnetic metals and some other magnets set the film's thinning and inner displacements and each slab's far face, which DFT holds as they are. r²SCAN+rVV10 in our DFT code (PAW, 480 eV, dipole correction) relaxed up to 6 Å on each side of the interface, and the same atoms of each slab alone, for up to three pairs of endings. The values are those of the pair with the highest work of separation less the cost of its two cuts, which is the potential's less what the bare slabs gain in DFT. That pair's bare substrate is then looked up in a table, made once beforehand, of the slabs that this library's calculations relaxed for the same cut of that face. The lowest in the same cell and on the same k-mesh is taken, unless one on another mesh, or in a smaller cell that tiles this one, is clearly lower. Any with more paired anions is passed over. The table's slab is run as it stands, in this cell and on this k-mesh, and here it's 1.07 J/m² lower than the search's own. So the work of separation, the substrate's bare levels and the dipole are that slab's. The bare film is the search's own, and may not be its lowest. The film is then joined to that slab again, as it is wherever under 0.5 J/m² of work is left. On that build the new cell ends 0.24 J/m² below the first, so it's reported, and its positions from the learned potential are that placing's. The single points of both bare slabs are then that build's too, as are the bulk runs that line the slabs up. HSE06's edges are from an earlier build, and keep the places that they have there against the middle of r²SCAN+rVV10's gap. Band edges are those of the unstrained bulk crystals in HSE06, plus any spin–orbit shift, lined up by the atoms' potentials in each slab's middle, and followed to the interface along any field there. The spin–orbit shifts of Bi₂Ti₄O₁₁ are HSE06's own, on that build. They're how far the whole zone's edges move, against the mean potential, when the coupling is turned on.", "check_against_measurements": {"summary": "The valence offsets were compared with published measurements on 103 pairs, whatever face was measured, and the conduction offsets on 40, many of them derived from measured gaps. They were 0.91 and 0.93 eV off (root mean square). Half of the valence offsets were within 0.38 eV, but 19 missed by over 1 eV, and the worst by 3.9 eV. Sorted afterwards, those with a face that is said to be made neutral by a partly filled plane, or with a warning of a field, did no better than predicting no change, and those with a gap of over 6 eV were about 1.2 eV off. The work and the dipole are unchecked. About a fifth of the library was added after this comparison: most of its magnets, ordered alloys and semimetals, every crystal of over 24 atoms, and those with Pr, Nd or a noble gas.", "properties": {"valence offset": {"bar": "missed, with a mean error in a change of 0.92 eV, against a bar of 0.35 and 1.76 for predicting no change", "least_change_taken_as_resolved": "0.95 eV"}, "conduction offset": {"bar": "missed, with a mean error in a change of 0.70 eV, against a bar of 0.35 and 1.42 for predicting no change", "least_change_taken_as_resolved": "0.95 eV"}}}, "known_limit": "Our DFT code often warns that a k-mesh, which is shifted off Γ, lacks the crystal's symmetry. For 107 bulk crystals with that warning, the HSE06 gaps were within 0.1 eV of VASP's. Its effect on the slabs is untested.", "warnings": ["Only those faces of Bi₂Ti₄O₁₁ that have small cells were tried, so it may have one of lower energy.", "Nothing tests how far the two crystals would react in time, or whether this interface could be grown. Other faces, endings or oxygen contents can give very different values."], "caution": "Some of these results are doubtful; see the notes after them.", "substrate": {"formula": "SiO2", "space_group": "I-42d", "lattice_lengths_A": [4.886, 4.886, 7.298], "face": "(100)", "cells_in_the_ending": 1, "outer_planes_before_relaxing": "O, O at 0.7 Å, Si₂ at 1.2 Å, O at 1.7 Å (the cut goes through a plane of O₂, and leaves it partly filled, with O)", "on_the_relaxed_bare_face": "each element's outermost atom lies at a depth of 0.0 Å for O and 1.2 Å for Si", "hse06_gap_eV": 7.83, "r2scan_rvv10_gap_without_spin_orbit_coupling_eV": 6.54, "spin_orbit_coupling_included": false, "bare_ionisation_energy_eV": 9.78, "bare_electron_affinity_eV": 1.95}, "film": {"formula": "Bi2Ti4O11", "space_group": "C2/c", "lattice_lengths_A": [14.6, 3.801, 14.941], "face": "(100)", "cells_in_the_ending": 1, "outer_planes_before_relaxing": "BiO, O at 0.8 Å, O at 1.3 Å, BiO at 2.1 Å (the cut goes through a plane of Bi₂O₂, and leaves it partly filled, with BiO)", "on_the_relaxed_bare_face": "each element's outermost atom lies at a depth of 0.0 Å for Bi, 0.0 Å for O and 2.4 Å for Ti", "note": "The lattice lengths are the unstrained crystal's, and the bare levels the strained film's.", "hse06_gap_eV": 3.54, "r2scan_rvv10_gap_without_spin_orbit_coupling_eV": 2.51, "spin_orbit_coupling_included": true, "bare_ionisation_energy_eV": 6.9, "bare_electron_affinity_eV": 3.36}, "fit": "2 cells of Bi₂Ti₄O₁₁(100) on 3 of SiO₂(100), with [010] along [001], in 107.0 Å² and 348 atoms; the film is strained by −1.9% and −4.0% in the plane and +3.1% along its normal", "values": {"valence_offset_eV": 3.09, "conduction_offset_eV": -1.2, "work_of_separation_J_per_m2": 0.13, "shortest_distance_across_A": 2.66, "interface_dipole_eV": 0.21, "alignment": "straddling (type I), with the lower conduction edge in Bi₂Ti₄O₁₁ and the higher valence edge in Bi₂Ti₄O₁₁"}, "standard_errors": {}, "definitions": {"valence_offset_eV": "The film's valence edge less the substrate's.", "conduction_offset_eV": "The film's conduction edge less the substrate's.", "work_of_separation_J_per_m2": "The energy to part the interface into two relaxed slabs, with the film still strained.", "shortest_distance_across_A": "The shortest distance between an atom of the substrate and one of the film.", "interface_dipole_eV": "How far joining raises the film's levels against the substrate's, from where a common vacuum level puts them."}, "search": ["the learned potential PET-MAD, with D3's dispersion, relaxed 32 placings, and has a work of separation of 0.98 J/m² for the first joined cell, against its own bare slabs", "SiO₂ ends, before relaxing and in one cell of its face, in O, O at 0.7 Å, Si₂ at 1.2 Å, O at 1.7 Å (the cut goes through a plane of O₂, and leaves it partly filled, with O)", "Bi₂Ti₄O₁₁ ends, before relaxing and in one cell of its face, in BiO, O at 0.8 Å, O at 1.3 Å, BiO at 2.1 Å (the cut goes through a plane of Bi₂O₂, and leaves it partly filled, with BiO)"], "other_endings": [], "bonding": "shortest distance across 2.66 Å (Bi–O, the film's atom first); contacts within 1.17 times their covalent radii and 0.7 Å of both atoms' shortest: none", "structure": {"cell_A": [[0.0, 7.298, 0.0], [-14.657, 0.0, 0.0], [0.0, 0.0, 60.48]], "symbols": "O O Si Si O O O O Si Si O O O O Si Si O O O O Si Si O O O O Si Si O O O O Si Si O O O O Si Si O O O O Si Si O O O O Si Si O O O O Si Si O O O O Si Si O O O O Si Si O O O O Si Si O O O O Si Si O O O O Si Si O O O O Si Si O O O O Si Si O O O O Si Si O O O O Si Si O O O O Si Si O O O O Si Si O O O O Si Si O O O O Si Si O O O O Si Si O O Bi O O O O Bi Ti Ti O O O O Ti Ti O O O O O O Ti Ti O O O O Ti Ti Bi Bi O O O O O O O O Bi Bi Ti Ti O O O O Ti Ti O O O O O O Ti Ti O O O O Ti Ti Bi Bi O O O O O O O O Bi Bi Ti Ti O O O O Ti Ti O O O O O O Ti Ti O O O O Ti Ti Bi O O O O Bi Bi O O O O Bi Ti Ti O O O O Ti Ti O O O O O O Ti Ti O O O O Ti Ti Bi Bi O O O O O O O O Bi Bi Ti Ti O O O O Ti Ti O O O O O O Ti Ti O O O O Ti Ti Bi Bi O O O O O O O O Bi Bi Ti Ti O O O O Ti Ti O O O O O O Ti Ti O O O O Ti Ti Bi O O O O Bi", "substrate_atoms": 144, "positions_from_the_learned_potential_A": [[-5.68, 0.76, 7.61], [-8.7, 2.74, 8.29], [-9.94, 1.63, 8.67], [-7.6, 3.28, 9.25], [-6.15, 2.75, 9.4], [-7.91, 4.59, 10.07], [-9.23, 1.02, 10.05], [-6.03, 6.36, 10.73], [-7.28, 5.53, 11.28], [-4.84, 0.05, 11.23], [-8.48, 6.47, 11.77], [-5.41, 0.91, 12.47], [-6.8, 4.55, 12.47], [-8.55, 2.74, 13.17], [-4.89, 1.82, 13.7], [-7.33, 3.65, 13.7], [-6.11, 2.74, 14.23], [-7.86, 4.56, 14.92], [-9.24, 0.91, 14.92], [-6.11, 6.39, 15.62], [-7.33, 5.47, 16.14], [-9.77, 0.0, 16.14], [-8.55, 6.39, 16.67], [-5.41, 0.91, 17.36], [-6.8, 4.56, 17.36], [-8.55, 2.74, 18.06], [-4.89, 1.82, 18.58], [-7.33, 3.65, 18.58], [-6.11, 2.74, 19.11], [-7.86, 4.56, 19.81], [-9.24, 0.91, 19.81], [-6.11, 6.39, 20.5], [-7.33, 5.47, 21.03], [-9.77, 0.0, 21.03], [-8.55, 6.39, 21.52], [-5.17, 0.95, 22.3], [-7.08, 4.45, 22.22], [-7.83, 2.14, 23.29], [-4.54, 1.85, 23.49], [-6.91, 3.47, 23.45], [-5.31, 3.25, 23.46], [-7.29, 4.11, 24.89], [-9.65, 1.04, 24.95], [-6.53, 6.5, 24.0], [-7.27, 5.68, 25.24], [-10.12, 6.85, 25.32], [-8.77, 6.05, 25.61], [-6.11, 6.24, 26.3], [-0.8, 0.76, 7.61], [-3.82, 2.74, 8.29], [-5.05, 1.63, 8.67], [-2.72, 3.28, 9.25], [-1.26, 2.75, 9.4], [-3.02, 4.59, 10.07], [-4.34, 1.02, 10.05], [-1.14, 6.36, 10.73], [-2.4, 5.53, 11.28], [-14.62, 0.05, 11.23], [-3.59, 6.47, 11.77], [-0.53, 0.91, 12.47], [-1.92, 4.55, 12.47], [-3.66, 2.74, 13.17], [0.0, 1.82, 13.7], [-2.44, 3.65, 13.7], [-1.22, 2.74, 14.23], [-2.97, 4.56, 14.92], [-4.36, 0.91, 14.92], [-1.22, 6.39, 15.62], [-2.44, 5.47, 16.14], [-4.89, 0.0, 16.14], [-3.66, 6.39, 16.67], [-0.53, 0.91, 17.36], [-1.92, 4.56, 17.36], [-3.66, 2.74, 18.06], [0.0, 1.82, 18.58], [-2.44, 3.65, 18.58], [-1.22, 2.74, 19.11], [-2.97, 4.56, 19.81], [-4.36, 0.91, 19.81], [-1.22, 6.39, 20.5], [-2.44, 5.47, 21.03], [-4.89, 0.0, 21.03], [-3.66, 6.39, 21.52], [-0.3, 1.0, 22.26], [-2.19, 4.42, 22.21], [-2.95, 2.12, 23.33], [-14.28, 1.83, 23.46], [-2.03, 3.46, 23.48], [-0.45, 3.2, 23.56], [-2.45, 4.15, 24.89], [-4.95, 1.19, 24.92], [-1.22, 6.27, 23.92], [-2.4, 5.75, 24.98], [-5.3, 6.92, 25.02], [-3.9, 6.21, 24.73], [-1.6, 6.5, 26.23], [-10.57, 0.76, 7.61], [-13.59, 2.74, 8.29], [-0.17, 1.63, 8.67], [-12.49, 3.28, 9.25], [-11.03, 2.75, 9.4], [-12.79, 4.59, 10.07], [-14.11, 1.02, 10.05], [-10.91, 6.36, 10.73], [-12.17, 5.53, 11.28], [-9.73, 0.05, 11.23], [-13.37, 6.47, 11.77], [-10.3, 0.91, 12.47], [-11.69, 4.55, 12.47], [-13.44, 2.74, 13.17], [-9.77, 1.82, 13.7], [-12.21, 3.65, 13.7], [-10.99, 2.74, 14.23], [-12.74, 4.56, 14.92], [-14.13, 0.91, 14.92], [-10.99, 6.39, 15.62], [-12.21, 5.47, 16.14], [0.0, 0.0, 16.14], [-13.44, 6.39, 16.67], [-10.3, 0.91, 17.36], [-11.69, 4.56, 17.36], [-13.44, 2.74, 18.06], [-9.77, 1.82, 18.58], [-12.21, 3.65, 18.58], [-10.99, 2.74, 19.11], [-12.74, 4.56, 19.81], [-14.13, 0.91, 19.81], [-10.99, 6.39, 20.5], [-12.21, 5.47, 21.03], [0.0, 0.0, 21.03], [-13.44, 6.38, 21.54], [-10.07, 0.95, 22.3], [-11.88, 4.48, 22.24], [-12.72, 2.18, 23.26], [-9.4, 1.79, 23.52], [-11.78, 3.5, 23.49], [-10.21, 3.17, 23.62], [-12.23, 4.12, 24.93], [-14.53, 1.07, 24.88], [-11.21, 6.37, 24.15], [-12.17, 5.69, 25.33], [-0.35, 6.87, 25.19], [-13.68, 6.08, 25.62], [-11.18, 6.33, 26.5], [-2.07, 1.24, 52.79], [-0.65, 3.0, 52.87], [-3.52, 2.97, 52.06], [-12.83, 1.17, 51.61], [-1.12, 1.17, 50.9], [-14.29, 3.02, 51.01], [-11.46, 1.17, 50.41], [-3.98, 2.99, 50.31], [-3.75, 1.16, 50.02], [-10.92, 3.0, 50.52], [-9.53, 1.17, 49.51], [-2.3, 2.99, 49.31], [-2.1, 1.16, 48.87], [-9.47, 2.99, 48.92], [-12.44, 1.17, 48.92], [-5.55, 2.98, 49.32], [-0.38, 1.15, 48.23], [-7.9, 3.01, 48.03], [-10.45, 2.99, 47.45], [-2.89, 1.16, 47.28], [-6.12, 2.99, 47.63], [-13.44, 1.17, 47.39], [-13.34, 2.99, 46.93], [-5.88, 1.16, 47.13], [-4.52, 2.99, 46.12], [-11.85, 1.16, 46.11], [-11.54, 2.97, 45.93], [-4.22, 1.16, 45.93], [-1.29, 3.06, 45.55], [-8.62, 1.06, 45.55], [-7.24, 2.96, 45.39], [-14.57, 1.19, 45.4], [-10.04, 3.02, 44.73], [-2.71, 1.17, 44.73], [-12.5, 2.97, 44.14], [-5.17, 1.17, 44.14], [-0.63, 3.02, 43.46], [-7.97, 1.14, 43.46], [-6.58, 2.9, 43.32], [-13.91, 1.25, 43.32], [-11.0, 3.02, 42.94], [-3.66, 1.17, 42.94], [-3.36, 3.0, 42.76], [-10.68, 1.18, 42.76], [-9.22, 3.01, 41.9], [-1.9, 1.18, 41.9], [-1.75, 3.01, 41.42], [-9.08, 1.18, 41.43], [-12.2, 2.99, 41.5], [-4.87, 1.16, 41.5], [-0.09, 2.97, 40.67], [-7.41, 1.22, 40.67], [-9.95, 1.17, 39.86], [-2.63, 3.0, 39.85], [-5.73, 1.15, 39.93], [-13.06, 2.98, 39.92], [-12.93, 1.16, 39.45], [-5.6, 2.98, 39.45], [-4.14, 1.17, 38.6], [-11.47, 2.98, 38.6], [-11.15, 1.14, 38.41], [-3.83, 2.99, 38.41], [-0.91, 1.24, 38.03], [-8.23, 2.89, 38.03], [-6.86, 1.14, 37.88], [-14.18, 3.02, 37.88], [-9.65, 1.19, 37.21], [-2.32, 2.99, 37.21], [-12.11, 1.15, 36.62], [-4.78, 3.0, 36.62], [-0.25, 1.19, 35.95], [-7.58, 2.97, 35.95], [-6.19, 1.08, 35.8], [-13.52, 3.08, 35.8], [-10.61, 1.19, 35.42], [-3.27, 3.0, 35.42], [-2.97, 1.18, 35.15], [-10.31, 3.01, 35.28], [-8.82, 1.18, 34.42], [-1.62, 3.0, 34.19], [-1.36, 1.16, 33.74], [-8.71, 3.0, 33.95], [-11.69, 1.17, 33.89], [-4.68, 3.0, 34.13], [-14.25, 1.19, 33.31], [-7.13, 3.01, 33.08], [-9.73, 2.99, 32.43], [-1.97, 1.02, 32.06], [-5.38, 3.0, 32.5], [-12.66, 1.17, 32.42], [-12.62, 3.0, 31.82], [-5.17, 1.18, 32.03], [-3.64, 3.0, 31.53], [-11.23, 1.17, 30.84], [-10.7, 3.0, 30.93], [-3.5, 1.21, 31.04], [-7.87, 1.19, 30.35], [-6.35, 3.0, 30.4], [-9.33, 2.99, 29.71], [-3.91, 1.47, 29.29], [-6.8, 1.05, 28.54], [-5.33, 3.0, 28.53], [-2.07, 4.89, 52.79], [-0.65, 6.65, 52.87], [-3.52, 6.62, 52.06], [-12.83, 4.82, 51.61], [-1.12, 4.82, 50.9], [-14.29, 6.67, 51.01], [-11.46, 4.82, 50.41], [-3.98, 6.64, 50.31], [-3.75, 4.81, 50.02], [-10.92, 6.64, 50.52], [-9.53, 4.82, 49.51], [-2.3, 6.64, 49.31], [-2.1, 4.81, 48.87], [-9.47, 6.64, 48.92], [-12.44, 4.82, 48.92], [-5.55, 6.63, 49.32], [-0.38, 4.8, 48.23], [-7.9, 6.65, 48.03], [-10.45, 6.64, 47.45], [-2.89, 4.81, 47.28], [-6.12, 6.64, 47.63], [-13.44, 4.82, 47.39], [-13.34, 6.64, 46.93], [-5.88, 4.81, 47.13], [-4.52, 6.64, 46.12], [-11.85, 4.8, 46.11], [-11.54, 6.62, 45.93], [-4.22, 4.81, 45.93], [-1.29, 6.71, 45.55], [-8.62, 4.71, 45.55], [-7.24, 6.61, 45.39], [-14.57, 4.84, 45.4], [-10.04, 6.67, 44.73], [-2.71, 4.82, 44.73], [-12.5, 6.62, 44.14], [-5.17, 4.82, 44.14], [-0.63, 6.66, 43.46], [-7.97, 4.79, 43.46], [-6.58, 6.55, 43.32], [-13.91, 4.9, 43.32], [-11.0, 6.67, 42.94], [-3.66, 4.82, 42.94], [-3.36, 6.65, 42.76], [-10.68, 4.83, 42.76], [-9.22, 6.66, 41.9], [-1.9, 4.83, 41.9], [-1.75, 6.66, 41.42], [-9.08, 4.83, 41.43], [-12.2, 6.64, 41.5], [-4.87, 4.81, 41.5], [-0.09, 6.62, 40.67], [-7.41, 4.86, 40.67], [-9.95, 4.82, 39.86], [-2.63, 6.65, 39.85], [-5.73, 4.8, 39.93], [-13.06, 6.63, 39.92], [-12.93, 4.8, 39.45], [-5.6, 6.63, 39.45], [-4.14, 4.82, 38.6], [-11.47, 6.63, 38.6], [-11.15, 4.79, 38.41], [-3.83, 6.64, 38.41], [-0.91, 4.89, 38.03], [-8.23, 6.54, 38.03], [-6.86, 4.79, 37.88], [-14.18, 6.67, 37.88], [-9.65, 4.84, 37.21], [-2.32, 6.64, 37.21], [-12.11, 4.8, 36.62], [-4.78, 6.65, 36.62], [-0.25, 4.84, 35.95], [-7.58, 6.62, 35.95], [-6.19, 4.73, 35.8], [-13.52, 6.73, 35.8], [-10.61, 4.84, 35.42], [-3.27, 6.65, 35.42], [-2.97, 4.82, 35.14], [-10.3, 6.66, 35.28], [-8.82, 4.82, 34.42], [-1.52, 6.65, 34.33], [-1.36, 4.85, 33.74], [-8.7, 6.64, 33.99], [-11.69, 4.83, 33.89], [-4.52, 6.66, 34.01], [-14.25, 4.78, 33.31], [-7.06, 6.66, 33.22], [-9.68, 6.64, 32.44], [-1.97, 4.99, 32.07], [-5.42, 6.65, 32.45], [-12.66, 4.82, 32.42], [-12.62, 6.64, 31.84], [-5.16, 4.82, 32.04], [-3.89, 6.65, 30.98], [-11.23, 4.83, 30.83], [-10.68, 6.65, 30.95], [-3.5, 4.8, 31.04], [-7.87, 4.81, 30.34], [-6.48, 6.64, 30.59], [-9.31, 6.65, 29.75], [-3.92, 4.54, 29.29], [-6.81, 4.95, 28.53], [-5.41, 6.65, 28.75]], "relaxed_positions_A": [[-5.68, 0.76, 7.61], [-8.7, 2.74, 8.29], [-9.94, 1.63, 8.67], [-7.6, 3.28, 9.25], [-6.15, 2.75, 9.4], [-7.91, 4.59, 10.07], [-9.23, 1.02, 10.05], [-6.03, 6.36, 10.73], [-7.28, 5.53, 11.28], [-4.84, 0.05, 11.23], [-8.48, 6.47, 11.77], [-5.41, 0.91, 12.47], [-6.8, 4.55, 12.47], [-8.55, 2.74, 13.17], [-4.89, 1.82, 13.7], [-7.33, 3.65, 13.7], [-6.11, 2.74, 14.23], [-7.86, 4.56, 14.92], [-9.24, 0.91, 14.92], [-6.11, 6.39, 15.62], [-7.33, 5.47, 16.14], [-9.77, 0.0, 16.14], [-8.55, 6.39, 16.67], [-5.41, 0.91, 17.36], [-6.8, 4.56, 17.36], [-8.55, 2.74, 18.06], [-4.89, 1.82, 18.58], [-7.33, 3.65, 18.58], [-6.11, 2.74, 19.11], [-7.86, 4.56, 19.81], [-9.24, 0.91, 19.81], [-6.11, 6.39, 20.5], [-7.33, 5.47, 21.03], [-9.77, 0.0, 21.03], [-8.55, 6.39, 21.52], [-5.16, 0.96, 22.3], [-7.07, 4.46, 22.22], [-7.81, 2.15, 23.3], [-4.52, 1.87, 23.47], [-6.89, 3.48, 23.46], [-5.29, 3.27, 23.45], [-7.25, 4.12, 24.91], [-9.63, 1.05, 24.95], [-6.56, 6.51, 23.99], [-7.26, 5.68, 25.27], [-10.1, 6.87, 25.35], [-8.74, 6.06, 25.65], [-6.02, 6.26, 26.24], [-0.8, 0.76, 7.61], [-3.82, 2.74, 8.29], [-5.05, 1.63, 8.67], [-2.72, 3.28, 9.25], [-1.26, 2.75, 9.4], [-3.02, 4.59, 10.07], [-4.34, 1.02, 10.05], [-1.14, 6.36, 10.73], [-2.4, 5.53, 11.28], [-14.62, 0.05, 11.23], [-3.59, 6.47, 11.77], [-0.53, 0.91, 12.47], [-1.92, 4.55, 12.47], [-3.66, 2.74, 13.17], [0.0, 1.82, 13.7], [-2.44, 3.65, 13.7], [-1.22, 2.74, 14.23], [-2.97, 4.56, 14.92], [-4.36, 0.91, 14.92], [-1.22, 6.39, 15.62], [-2.44, 5.47, 16.14], [-4.89, 0.0, 16.14], [-3.66, 6.39, 16.67], [-0.53, 0.91, 17.36], [-1.92, 4.56, 17.36], [-3.66, 2.74, 18.06], [0.0, 1.82, 18.58], [-2.44, 3.65, 18.58], [-1.22, 2.74, 19.11], [-2.97, 4.56, 19.81], [-4.36, 0.91, 19.81], [-1.22, 6.39, 20.5], [-2.44, 5.47, 21.03], [-4.89, 0.0, 21.03], [-3.66, 6.39, 21.52], [-0.28, 1.01, 22.25], [-2.19, 4.42, 22.21], [-2.92, 2.12, 23.32], [-14.26, 1.84, 23.46], [-2.01, 3.46, 23.47], [-0.42, 3.22, 23.55], [-2.44, 4.16, 24.88], [-4.93, 1.2, 24.9], [-1.19, 6.27, 23.9], [-2.38, 5.77, 24.94], [-5.28, 6.94, 24.93], [-3.88, 6.22, 24.62], [-1.61, 6.52, 26.19], [-10.57, 0.76, 7.61], [-13.59, 2.74, 8.29], [-0.17, 1.63, 8.67], [-12.49, 3.28, 9.25], [-11.03, 2.75, 9.4], [-12.79, 4.59, 10.07], [-14.11, 1.02, 10.05], [-10.91, 6.36, 10.73], [-12.17, 5.53, 11.28], [-9.73, 0.05, 11.23], [-13.37, 6.47, 11.77], [-10.3, 0.91, 12.47], [-11.69, 4.55, 12.47], [-13.44, 2.74, 13.17], [-9.77, 1.82, 13.7], [-12.21, 3.65, 13.7], [-10.99, 2.74, 14.23], [-12.74, 4.56, 14.92], [-14.13, 0.91, 14.92], [-10.99, 6.39, 15.62], [-12.21, 5.47, 16.14], [0.0, 0.0, 16.14], [-13.44, 6.39, 16.67], [-10.3, 0.91, 17.36], [-11.69, 4.56, 17.36], [-13.44, 2.74, 18.06], [-9.77, 1.82, 18.58], [-12.21, 3.65, 18.58], [-10.99, 2.74, 19.11], [-12.74, 4.56, 19.81], [-14.13, 0.91, 19.81], [-10.99, 6.39, 20.5], [-12.21, 5.47, 21.03], [0.0, 0.0, 21.03], [-13.44, 6.38, 21.53], [-10.05, 0.96, 22.3], [-11.88, 4.49, 22.24], [-12.69, 2.18, 23.27], [-9.39, 1.79, 23.52], [-11.76, 3.5, 23.5], [-10.19, 3.18, 23.6], [-12.21, 4.14, 24.93], [-14.54, 1.09, 24.87], [-11.16, 6.37, 24.17], [-12.15, 5.7, 25.33], [-0.34, 6.89, 25.18], [-13.67, 6.1, 25.59], [-11.18, 6.36, 26.51], [-2.09, 1.23, 52.77], [-0.67, 2.99, 52.86], [-3.54, 2.96, 52.05], [-12.84, 1.16, 51.6], [-1.13, 1.17, 50.88], [-14.3, 3.01, 51.0], [-11.48, 1.17, 50.4], [-3.99, 2.98, 50.3], [-3.77, 1.15, 50.01], [-10.93, 2.99, 50.51], [-9.54, 1.16, 49.5], [-2.31, 2.98, 49.3], [-2.11, 1.16, 48.86], [-9.49, 2.99, 48.91], [-12.45, 1.17, 48.91], [-5.56, 2.98, 49.31], [-0.39, 1.14, 48.22], [-7.91, 3.0, 48.02], [-10.47, 2.98, 47.44], [-2.9, 1.15, 47.27], [-6.14, 2.98, 47.62], [-13.46, 1.16, 47.38], [-13.35, 2.98, 46.92], [-5.89, 1.16, 47.12], [-4.54, 2.98, 46.11], [-11.87, 1.15, 46.1], [-11.55, 2.96, 45.92], [-4.23, 1.16, 45.92], [-1.31, 3.06, 45.53], [-8.63, 1.06, 45.54], [-7.26, 2.96, 45.38], [-14.59, 1.18, 45.39], [-10.05, 3.01, 44.72], [-2.72, 1.16, 44.72], [-12.52, 2.97, 44.13], [-5.18, 1.17, 44.13], [-0.65, 3.01, 43.45], [-7.98, 1.13, 43.45], [-6.59, 2.9, 43.31], [-13.92, 1.25, 43.31], [-11.01, 3.01, 42.93], [-3.67, 1.17, 42.93], [-3.37, 2.99, 42.75], [-10.7, 1.18, 42.75], [-9.24, 3.0, 41.89], [-1.91, 1.18, 41.89], [-1.77, 3.01, 41.41], [-9.09, 1.18, 41.42], [-12.22, 2.98, 41.49], [-4.89, 1.15, 41.49], [-0.1, 2.97, 40.65], [-7.42, 1.21, 40.66], [-9.96, 1.17, 39.84], [-2.64, 3.0, 39.84], [-5.75, 1.14, 39.92], [-13.08, 2.97, 39.91], [-12.94, 1.15, 39.44], [-5.62, 2.97, 39.44], [-4.15, 1.16, 38.59], [-11.48, 2.97, 38.59], [-11.16, 1.14, 38.4], [-3.84, 2.98, 38.4], [-0.92, 1.23, 38.02], [-8.25, 2.88, 38.02], [-6.87, 1.13, 37.87], [-14.2, 3.01, 37.87], [-9.66, 1.19, 37.2], [-2.34, 2.98, 37.2], [-12.13, 1.14, 36.61], [-4.8, 2.99, 36.61], [-0.26, 1.18, 35.94], [-7.59, 2.96, 35.93], [-6.21, 1.07, 35.79], [-13.54, 3.07, 35.79], [-10.62, 1.19, 35.41], [-3.29, 2.99, 35.41], [-2.97, 1.17, 35.15], [-10.33, 3.0, 35.26], [-8.84, 1.17, 34.41], [-1.63, 3.0, 34.18], [-1.37, 1.15, 33.74], [-8.72, 2.99, 33.93], [-11.7, 1.16, 33.88], [-4.69, 2.97, 34.12], [-14.26, 1.19, 33.29], [-7.14, 3.02, 33.08], [-9.74, 2.98, 32.41], [-2.0, 0.99, 32.07], [-5.39, 2.99, 32.49], [-12.68, 1.17, 32.41], [-12.63, 2.99, 31.8], [-5.19, 1.17, 31.99], [-3.64, 2.99, 31.53], [-11.26, 1.15, 30.83], [-10.72, 2.98, 30.91], [-3.5, 1.2, 31.02], [-7.89, 1.17, 30.35], [-6.36, 3.02, 30.41], [-9.37, 2.94, 29.68], [-3.88, 1.49, 29.27], [-6.79, 1.03, 28.56], [-5.34, 2.97, 28.52], [-2.09, 4.88, 52.77], [-0.67, 6.64, 52.86], [-3.54, 6.61, 52.05], [-12.84, 4.81, 51.6], [-1.13, 4.82, 50.88], [-14.3, 6.66, 51.0], [-11.48, 4.81, 50.4], [-3.99, 6.63, 50.3], [-3.77, 4.8, 50.01], [-10.93, 6.64, 50.51], [-9.54, 4.81, 49.5], [-2.31, 6.63, 49.3], [-2.11, 4.81, 48.86], [-9.49, 6.63, 48.91], [-12.45, 4.81, 48.91], [-5.56, 6.63, 49.31], [-0.39, 4.79, 48.22], [-7.91, 6.65, 48.02], [-10.47, 6.63, 47.44], [-2.9, 4.8, 47.27], [-6.14, 6.63, 47.62], [-13.46, 4.81, 47.38], [-13.35, 6.63, 46.92], [-5.89, 4.8, 47.12], [-4.54, 6.63, 46.11], [-11.87, 4.8, 46.1], [-11.55, 6.61, 45.92], [-4.23, 4.81, 45.92], [-1.31, 6.71, 45.53], [-8.63, 4.71, 45.54], [-7.26, 6.61, 45.38], [-14.59, 4.83, 45.39], [-10.05, 6.66, 44.72], [-2.72, 4.81, 44.72], [-12.52, 6.62, 44.13], [-5.18, 4.82, 44.13], [-0.65, 6.66, 43.45], [-7.98, 4.78, 43.45], [-6.59, 6.54, 43.31], [-13.92, 4.9, 43.31], [-11.01, 6.66, 42.93], [-3.67, 4.82, 42.93], [-3.37, 6.64, 42.75], [-10.7, 4.82, 42.75], [-9.24, 6.65, 41.89], [-1.91, 4.83, 41.89], [-1.77, 6.65, 41.41], [-9.09, 4.83, 41.42], [-12.22, 6.63, 41.49], [-4.89, 4.8, 41.49], [-0.1, 6.61, 40.65], [-7.42, 4.86, 40.66], [-9.96, 4.82, 39.84], [-2.64, 6.64, 39.84], [-5.75, 4.79, 39.92], [-13.08, 6.62, 39.91], [-12.94, 4.8, 39.44], [-5.62, 6.62, 39.44], [-4.15, 4.81, 38.59], [-11.48, 6.62, 38.59], [-11.16, 4.79, 38.4], [-3.84, 6.63, 38.4], [-0.92, 4.88, 38.02], [-8.25, 6.53, 38.02], [-6.87, 4.78, 37.87], [-14.2, 6.66, 37.87], [-9.66, 4.83, 37.2], [-2.34, 6.63, 37.2], [-12.13, 4.79, 36.61], [-4.8, 6.64, 36.61], [-0.26, 4.83, 35.94], [-7.59, 6.61, 35.93], [-6.21, 4.72, 35.79], [-13.54, 6.72, 35.79], [-10.62, 4.83, 35.41], [-3.29, 6.64, 35.41], [-3.0, 4.81, 35.13], [-10.31, 6.65, 35.27], [-8.84, 4.81, 34.41], [-1.52, 6.64, 34.33], [-1.37, 4.84, 33.74], [-8.72, 6.64, 33.98], [-11.7, 4.82, 33.88], [-4.5, 6.68, 33.98], [-14.26, 4.77, 33.29], [-7.06, 6.66, 33.26], [-9.67, 6.64, 32.41], [-1.98, 5.0, 32.06], [-5.44, 6.65, 32.44], [-12.68, 4.81, 32.41], [-12.63, 6.63, 31.84], [-5.15, 4.82, 32.06], [-3.93, 6.64, 30.93], [-11.23, 4.82, 30.82], [-10.69, 6.64, 30.93], [-3.5, 4.79, 31.04], [-7.9, 4.78, 30.33], [-6.54, 6.59, 30.63], [-9.34, 6.68, 29.72], [-3.92, 4.51, 29.28], [-6.85, 4.94, 28.51], [-5.39, 6.6, 28.8]], "largest_force_eV_per_A": 0.027}, "notes_on_the_results": {"warnings": ["Alone, the slab of SiO₂ has states deep in its gap, as a face that isn't fully reconstructed does. Its bare levels, the dipole and the work may therefore be far from a real surface's, and so may the line-up where the crystals hardly bond.", "Bi₂Ti₄O₁₁'s bare levels, and so the dipole, are those of its partly filled plane, and may be far from a real surface's. So may the line-up, where the crystals hardly bond.", "The joined cell has rearranged, moving an atom of O in SiO₂ by 2.2 Å, and another search could end elsewhere.", "Alone, the slab of SiO₂ has rearranged, moving an atom of O by 2.2 Å, much as in the joined cell. Its bare levels are that slab's, and the work is measured against it.", "The comparison with measurements had each search's own bare slabs and joined cell, so it doesn't test a work that is found this way.", "The comparison with measurements had no search of the whole zone, and took every spin–orbit shift from r²SCAN, so it doesn't test how the edges of Bi₂Ti₄O₁₁ are found here."]}, "run_times": ["structure search with the learned potential PET-MAD and D3 (348 atoms): 1,894 s on 16 vCPUs (AMD EPYC).", "r²SCAN+rVV10 potentials and edges of a bulk crystal in our DFT code, 2 runs (6 to 34 atoms): 6 to 15 s each on 16 vCPUs (AMD EPYC).", "HSE06 band edges of a bulk crystal in our DFT code (6 atoms): 8 s on 16 vCPUs (AMD EPYC).", "HSE06 band edges of a bulk crystal in our DFT code (34 atoms): 14 s on 60 vCPUs (AMD EPYC).", "r²SCAN+rVV10 relaxation of a slab in our DFT code, 3 runs (144 to 348 atoms): 447 to 3,167 s each on 16 vCPUs (Intel Xeon).", "r²SCAN+rVV10 single point of a slab in our DFT code (348 atoms): 422 s on 60 vCPUs (Intel Xeon).", "r²SCAN+rVV10 single point of a slab in our DFT code, 2 runs (144 to 204 atoms): 194 to 302 s each on 16 vCPUs (Intel Xeon).", "r²SCAN+rVV10 single point of the table's slab in our DFT code (144 atoms): 66 s on 16 vCPUs (AMD EPYC).", "r²SCAN+rVV10 single point of a slab in our DFT code, 2 runs (348 atoms): 495 to 829 s each on 32 vCPUs (Intel Xeon).", "r²SCAN+rVV10 single point of a slab in our DFT code, 2 runs (144 to 204 atoms): 113 to 239 s each on 16 vCPUs (Intel Xeon).", "potentials and band edges of a bulk crystal in our DFT code, in r²SCAN+rVV10, 2 runs (6 to 34 atoms): 9 to 30 s each on 16 vCPUs (AMD EPYC, Intel Xeon).", "search of a film's placings with the learned potential PET-MAD and D3 (348 atoms): 296 s on 16 vCPUs (Intel Xeon).", "r²SCAN+rVV10 relaxation of a slab in our DFT code (348 atoms): 1,496 s on 32 vCPUs (Intel Xeon).", "HSE06 band edges of SiO₂, at listed points and over the zone, in our DFT code (6 atoms): 9 s on 16 vCPUs (AMD EPYC).", "HSE06 band edges of Bi₂Ti₄O₁₁, at listed points and over the zone, in our DFT code (34 atoms): 39 s on 16 vCPUs (AMD EPYC).", "HSE06 band edges of Bi₂Ti₄O₁₁ over the zone, without and with spin–orbit coupling, each started from r²SCAN, in our DFT code (34 atoms): 3,429 s on 16 vCPUs (Intel Xeon)."]}